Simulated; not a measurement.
{"subject": "Diffusion of the Si interstitial along the coincidence interface of Pnma NiSi(010) with two sheets of graphene", "series": ["Interstitials diffusing along the coincidence interface of Pnma NiSi(010) with two sheets of graphene, in which the moving element changes", "Diffusion of the Si interstitial along interfaces of NiSi (MnP type), in which the liner or cap changes"], "method": "Plane-wave PAW r²SCAN+rVV10, at a cutoff of 480 eV, with no spin–orbit coupling, zero-point energy, tunnelling or entropy. The periodic cell has 214 sites and one defect, 7.5 Å from its images. Its size is fixed, as are the atoms at its second interface, 15.1 Å away through the NiSi and 6.9 Å on the other side. The sheets were kept from sliding as a whole. The perfect crystal's cell has 96 sites, and meshes that are about as dense. A learned potential proposed the defect's forms and the hops between them, some of several atoms at once, from 4.5 Å into the NiSi, where heights are negative, to 1.0 Å beyond the interface. An optimiser of ours then relaxed on r²SCAN+rVV10's forces the forms that might be lowest, and the forms and saddles of the lowest routes, aiming at 0.03 eV/Å, on 3 k-points and with a Gaussian smearing of 0.25 eV. Those runs had no spin. Hops in which atoms pass from site to site in a ring round the cell, or that take an antisite about half its width from the rest of the defect, were left out. Each relaxed hop was traced from end to end, in steps that move no atom by more than about 1 Å, so a short one may have no points but its ends and its top. No frequencies were calculated. Each energy is a single point on 24 k-points, with a search for lower electronic states, extrapolated from a smearing of 0.15 eV. There the program solves a few k-points and interpolates to the rest, and the search's trials take a coarser mesh. The other methods are such single points on r²SCAN+rVV10's deciding structures, on 24 k-points, scaled to their own volume of NiSi: rev-vdW-DF2 (390 eV, lengths × 1.009) and RPBE+D4 (390 eV, lengths × 0.9953). Lengths, charges and moments are r²SCAN+rVV10's. A route is a chain of hops that carries the defect on without end, at least partly along the named direction, and its migration barrier is its highest point over that defect's lowest form. Forms with Si on the other element's site, beside an extra atom of that, were sought too, and a barrier counts from one if it's lowest. Hops to them weren't sought systematically, though any that turned up count, and that atom wasn't followed away. The clean interface has the crystal's composition, and a strongly bound defect may mean that a real one doesn't. Each migration barrier counts from the lowest state in its own cell, so where the interface binds the mover it can have a higher one than the crystal and still carry more.", "known_errors": "In random cases without a gap, a second search, twice as hard and on another potential, changed the easiest direction's value by 0.03 eV on average (2% of the mean value), and by over 0.1 eV in 4 of 32, and the other direction's by 0.02 eV on average (1% of the mean value), and by over 0.1 eV in 3 of 32. In tests, mostly of metals' grain boundaries, a new search in a cell of about twice the area changed the easiest direction's value by 0.15 eV on average (8% of the mean value), and by over 0.1 eV in 7 of 12, and the other direction's by 0.13 eV on average (6% of the mean value), and by over 0.1 eV in 3 of 11. One ordered boundary or interface at 0 K isn't a real one, which is more disordered and has many routes.", "lab_check": "This sort missed its lab check, of activation energies along wires' interfaces. Differences between liners or caps were off by 0.39 eV, or 128% of their measured size. Real liners and caps are often amorphous, and ours are crystals.", "clean_interface": {"method": "r²SCAN+rVV10", "surface_cells_of_wire_and_partner": [4, 21], "angle_between_their_shortest_lattice_vectors_deg": 12.6, "wire_strain_percent": 0, "partner_principal_strains_percent": [2.4, 1.0], "wire_thickness_A": 15.1, "partner_thickness_A": 6.9, "wire_atoms_in_a_full_layer": 16, "wire_atoms_added_at_the_interface": 2, "wires_outer_layers": [{"atoms": 18, "spacing_from_the_partners_first_layer_A": 3.51}], "pairs_across_the_interface": {"Ni-C": {"shortest_A": 3.1}, "Si-C": {"shortest_A": 3.19}}, "work_of_separation_J_m2": 0.41, "parted_face": "The faces keep the interface's own arrangement or number of atoms, so they aren't both perfect.", "work_of_adhesion_against_a_perfect_face_J_m2": 0.42, "work_of_parting_one_layer_within_the_wire_J_m2": 3.27, "found_by": "learned potentials' searches over translations and the number of the wire's formula units, with the lowest forms relaxed in r²SCAN+rVV10. The orientation and termination were chosen, and the interface was kept sharp."}, "doubts": ["Some of these results are doubtful; see the notes after them."], "in_the_perfect_crystal": [{"defect": "the Si interstitial", "searched": {"PET-MAD": {"starts": 166, "forms": 6, "paths": 581}, "r²SCAN+rVV10": {"forms": 6, "paths": 1, "further_tops_looked_at": 4}}, "forms": [{"form": "A", "antisites": ["Si on Ni"], "atoms_between_sites": ["Ni"], "Si_atom_farthest_off_a_site": {"neighbours_A": {"Ni": [2.18, 2.41, 2.6], "Si": [2.29, 2.29, 2.39, 2.45, 2.76, 2.76]}, "next_atom_beyond_those_A": 3.15, "Voronoi_volume_A3": 12.0, "from_the_nearest_Si_site_A": 2.07, "Bader_charge_e": 0.26}, "host_atoms_well_off_their_sites": 2, "over_the_lowest_form_eV": {"r²SCAN+rVV10": 0.0}}, {"form": "B", "antisites": ["Si on Ni"], "atoms_between_sites": ["Ni"], "Si_atom_farthest_off_a_site": {"neighbours_A": {"Ni": [2.23, 2.54, 2.57, 2.69, 2.89], "Si": [2.31, 2.37, 2.47, 2.59, 2.78, 2.82]}, "next_atom_beyond_those_A": 3.19, "Voronoi_volume_A3": 12.6, "from_the_nearest_Si_site_A": 2.12, "Bader_charge_e": 0.38}, "host_atoms_well_off_their_sites": 2, "over_the_lowest_form_eV": {"r²SCAN+rVV10": 0.27}}, {"form": "C", "antisites": ["Si on Ni"], "atoms_between_sites": ["Ni"], "Si_atom_farthest_off_a_site": {"neighbours_A": {"Ni": [2.26, 2.47, 2.67, 2.79], "Si": [2.31, 2.46, 2.48, 2.54, 2.6, 2.63]}, "next_atom_beyond_those_A": 3.11, "Voronoi_volume_A3": 12.6, "from_the_nearest_Si_site_A": 2.13, "Bader_charge_e": 0.25}, "host_atoms_well_off_their_sites": 2, "over_the_lowest_form_eV": {"r²SCAN+rVV10": 0.39}}, {"form": "D", "atoms_between_sites": ["Si"], "Si_atom_farthest_off_a_site": {"neighbours_A": {"Ni": [2.22, 2.3, 2.3, 2.34, 2.34, 2.38], "Si": [2.27, 2.27, 2.28, 2.28]}, "next_atom_beyond_those_A": 3.25, "Voronoi_volume_A3": 9.1, "from_the_nearest_Si_site_A": 1.91, "Bader_charge_e": 0.21}, "host_atoms_well_off_their_sites": 1, "over_the_lowest_form_eV": {"r²SCAN+rVV10": 0.69}}], "main_hops": [{"hop": 1, "between_forms": ["D", "D"], "atoms_that_move_A": [["Si", 1.8], ["Si", 1.72]], "Si_at_the_top": {"neighbours_A": {"Ni": [2.14, 2.18, 2.28, 2.32], "Si": [2.22, 2.3]}, "next_atom_beyond_those_A": 2.65, "Voronoi_volume_A3": 11.4}, "top_over_its_two_ends_eV": {"r²SCAN+rVV10": [0.47, 0.47]}, "top_over_the_lowest_form_eV": {"r²SCAN+rVV10": 1.16}}], "lowest_route_in_any_direction": {"hops_in_a_repeat": 2, "repeat_A": 3.34, "highest_hop": 1, "migration_barrier_eV": {"r²SCAN+rVV10": 1.16, "rev-vdW-DF2": 1.15, "RPBE+D4": 1.06}}}], "at_the_interface": [{"defect": "the Si interstitial", "searched": {"PET-MAD": {"starts": 387, "forms": 108, "paths": 1140}, "r²SCAN+rVV10": {"forms": 10, "paths": 2, "further_tops_looked_at": 8}}, "forms": [{"form": "A", "atoms_between_sites": ["Ni", "Si", "Si"], "Si_atom_farthest_off_a_site": {"height_A": -1.3, "neighbours_A": {"Ni": [2.31, 2.44, 2.44], "Si": [2.38, 2.44, 2.54]}, "next_atom_beyond_those_A": 2.96, "Voronoi_volume_A3": 15.8, "from_the_nearest_Si_site_A": 2.34, "Bader_charge_e": 0.18}, "host_atoms_well_off_their_sites": 2, "over_the_lowest_form_eV": {"r²SCAN+rVV10": 0.0}}, {"form": "B", "atoms_between_sites": ["Si"], "Si_atom_farthest_off_a_site": {"height_A": -1.17, "neighbours_A": {"Ni": [2.27, 2.45, 2.62, 2.81], "Si": [2.3, 2.35, 2.58]}, "next_atom_beyond_those_A": 2.98, "Voronoi_volume_A3": 15.9, "from_the_nearest_Si_site_A": 2.02, "Bader_charge_e": 0.31}, "host_atoms_well_off_their_sites": 1, "over_the_lowest_form_eV": {"r²SCAN+rVV10": 0.02}}, {"form": "C", "atoms_between_sites": ["Ni", "Si", "Si"], "Si_atom_farthest_off_a_site": {"height_A": -1.37, "neighbours_A": {"Ni": [2.29, 2.3, 2.31], "Si": [2.5, 2.55, 2.7, 2.73]}, "next_atom_beyond_those_A": 3.01, "Voronoi_volume_A3": 15.3, "from_the_nearest_Si_site_A": 1.56, "Bader_charge_e": 0.26}, "host_atoms_well_off_their_sites": 3, "over_the_lowest_form_eV": {"r²SCAN+rVV10": 0.1}}, {"form": "D", "atoms_between_sites": ["Ni", "Si", "Si"], "Si_atom_farthest_off_a_site": {"height_A": -1.41, "neighbours_A": {"Ni": [2.32, 2.34, 2.42], "Si": [2.42, 2.5, 2.57]}, "next_atom_beyond_those_A": 2.95, "Voronoi_volume_A3": 16.3, "from_the_nearest_Si_site_A": 1.56, "Bader_charge_e": 0.21}, "host_atoms_well_off_their_sites": 3, "over_the_lowest_form_eV": {"r²SCAN+rVV10": 0.23}}, {"form": "E", "antisites": ["Si on Ni"], "atoms_between_sites": ["Ni"], "Si_atom_farthest_off_a_site": {"height_A": -1.22, "neighbours_A": {"Ni": [2.23, 2.31, 2.39, 2.54], "Si": [2.26, 2.44, 2.5]}, "next_atom_beyond_those_A": 2.97, "Voronoi_volume_A3": 14.3, "from_the_nearest_Si_site_A": 2.14, "Bader_charge_e": 0.39}, "host_atoms_well_off_their_sites": 2, "over_the_lowest_form_eV": {"r²SCAN+rVV10": 0.24}}, {"form": "F", "atoms_between_sites": ["Ni", "Ni", "Si", "Si"], "Si_atom_farthest_off_a_site": {"height_A": -1.35, "neighbours_A": {"Ni": [2.27, 2.27, 2.4, 2.42], "Si": [2.47, 2.5, 2.53]}, "next_atom_beyond_those_A": 2.86, "Voronoi_volume_A3": 14.1, "from_the_nearest_Si_site_A": 2.35, "Bader_charge_e": 0.37}, "host_atoms_well_off_their_sites": 3, "over_the_lowest_form_eV": {"r²SCAN+rVV10": 0.3}}, {"form": "G", "atoms_between_sites": ["Ni", "Si", "Si"], "Si_atom_farthest_off_a_site": {"height_A": -1.39, "neighbours_A": {"Ni": [2.34, 2.4, 2.49, 2.51, 2.89], "Si": [2.45, 2.46, 2.61]}, "next_atom_beyond_those_A": 3.28, "Voronoi_volume_A3": 15.8, "from_the_nearest_Si_site_A": 1.53, "Bader_charge_e": 0.25}, "host_atoms_well_off_their_sites": 3, "over_the_lowest_form_eV": {"r²SCAN+rVV10": 0.36}}, {"form": "H", "atoms_between_sites": ["Ni", "Si", "Si", "Si", "Si"], "Si_atom_farthest_off_a_site": {"height_A": -1.52, "neighbours_A": {"Ni": [2.34, 2.35, 2.37, 2.41, 2.6, 2.85], "Si": [2.49, 2.57, 2.57]}, "next_atom_beyond_those_A": 3.52, "Voronoi_volume_A3": 14.5, "from_the_nearest_Si_site_A": 1.57, "Bader_charge_e": 0.34}, "host_atoms_well_off_their_sites": 4, "over_the_lowest_form_eV": {"r²SCAN+rVV10": 0.55}}], "main_hops": [{"hop": 1, "between_forms": ["G", "D"], "atoms_that_move_A": [["Si", 1.26], ["Si", 1.11], ["Si", 0.93]], "Si_at_the_top": {"height_A": -1.53, "neighbours_A": {"Ni": [2.22, 2.44], "Si": [2.43, 2.48, 2.65, 2.84]}, "next_atom_beyond_those_A": 2.94, "Voronoi_volume_A3": 17.6, "Bader_charge_e": 0.19}, "top_over_its_two_ends_eV": {"r²SCAN+rVV10": [0.14, 0.27]}, "top_over_the_lowest_form_eV": {"r²SCAN+rVV10": 0.5}}, {"hop": 2, "between_forms": ["G", "D"], "atoms_that_move_A": [["Si", 1.76], ["Si", 1.7], ["Si", 1.36]], "Si_at_the_top": {"height_A": -1.39, "neighbours_A": {"Ni": [2.23, 2.27, 2.41, 2.88], "Si": [2.48, 2.52, 2.72]}, "next_atom_beyond_those_A": 3.31, "Voronoi_volume_A3": 15.9, "Bader_charge_e": 0.35}, "top_over_its_two_ends_eV": {"r²SCAN+rVV10": [0.31, 0.44]}, "top_over_the_lowest_form_eV": {"r²SCAN+rVV10": 0.67}}], "lowest_route_along_[100]": {"highest_hop": 2, "migration_barrier_eV": {"r²SCAN+rVV10": 0.67, "rev-vdW-DF2": 0.53, "RPBE+D4": 0.7}}, "lowest_route_along_[00-1]": {"highest_hop": 2, "migration_barrier_eV": {"r²SCAN+rVV10": 0.67, "rev-vdW-DF2": 0.53, "RPBE+D4": 0.7}}}], "result": {"in the perfect crystal": {"migration_barrier_eV": {"r²SCAN+rVV10": 1.16, "rev-vdW-DF2": 1.15, "RPBE+D4": 1.06}}, "along [100]": {"migration_barrier_eV": {"r²SCAN+rVV10": 0.67, "rev-vdW-DF2": 0.53, "RPBE+D4": 0.7}}, "along [00-1]": {"migration_barrier_eV": {"r²SCAN+rVV10": 0.67, "rev-vdW-DF2": 0.53, "RPBE+D4": 0.7}}, "segregation_energy_eV_negative_if_bound": {"r²SCAN+rVV10": -2.97, "rev-vdW-DF2": -2.73, "RPBE+D4": -3.18}, "easiest_top_over_the_lowest_state_in_the_perfect_crystal_eV": {"r²SCAN+rVV10": -2.3, "rev-vdW-DF2": -2.19, "RPBE+D4": -2.48}, "easiest_direction_less_the_perfect_crystal_eV": {"r²SCAN+rVV10": -0.49, "rev-vdW-DF2": -0.62, "RPBE+D4": -0.36}, "agreement": "The methods agree on the sign. In r²SCAN+rVV10, rev-vdW-DF2 and RPBE+D4 the migration barrier is lower along the interface. They span 0.26 eV, or 42% of the largest.", "with_the_segregation_energy_counted": {"about": "That difference plus the segregation energy is the change in the activation energy of the flux that this defect carries, while it's dilute and in equilibrium with the perfect crystal. A strongly bound one soon fills its sites, and then gains less. Another defect may carry more.", "easiest_direction_less_the_perfect_crystal_eV": {"r²SCAN+rVV10": -3.46, "rev-vdW-DF2": -3.35, "RPBE+D4": -3.54}, "agreement": "The methods agree on the sign. In r²SCAN+rVV10, rev-vdW-DF2 and RPBE+D4 that flux has a lower activation energy along the interface. They span 0.19 eV, or 5% of the largest."}, "log10_rates": {"about": "The common logarithm of (kT/h) exp(−E/kT), per second, with that migration barrier as E. The prefactor is assumed, and entropies and correlation are left out, so it may be off by a few powers of ten. It's for a defect that is already there.", "at_100_C": {"easiest direction": {"r²SCAN+rVV10": 3.8, "rev-vdW-DF2": 5.7, "RPBE+D4": 3.4, "spread": 2.3}, "perfect crystal": {"r²SCAN+rVV10": -2.8, "rev-vdW-DF2": -2.6, "RPBE+D4": -1.4, "spread": 1.4}}, "at_400_C": {"easiest direction": {"r²SCAN+rVV10": 8.1, "rev-vdW-DF2": 9.2, "RPBE+D4": 7.9, "spread": 1.3}, "perfect crystal": {"r²SCAN+rVV10": 4.5, "rev-vdW-DF2": 4.5, "RPBE+D4": 5.2, "spread": 0.7}}}}, "structures": {"of": "the Si interstitial, at the interface, relaxed in r²SCAN+rVV10", "cell_A": [[5.0979, 5.5565, 0.0], [-10.1958, 11.1131, 0.0], [0.3987, -1.5391, 21.9629]], "interface_at_z_A": 10.98, "symbols": "Ni Ni Ni Ni Ni Ni Ni Ni C C C C C C C C C C C C C C C C C C C C C C C C C C C C C C C C C C C C C C C C C C Si Si Si Si Si Si Si Si Ni Ni Ni Ni Ni Ni Ni Ni Ni Ni Ni Ni Ni Ni Ni Ni Ni Ni Ni Ni Ni Ni Ni Ni Ni Ni Ni Ni Ni Ni Ni Ni Ni Ni Ni Ni Ni Ni Ni Ni Ni Ni Ni Ni Ni Ni Ni Ni Ni Ni Ni Ni Ni Ni Ni Ni C C C C C C C C C C C C C C C C C C C C C C C C C C C C C C C C C C C C C C C C C C Ni Si Si Si Si Si Si Si Si Si Si Si Si Si Si Si Si Si Si Si Si Si Si Si Si Si Si Si Si Si Si Si Si Si Si Si Si Si Si Si Si Si Si Si Si Si Si Si Si Si Si Si Si Si Si Si Si Si Si", "lowest_form_A": [[0.62, 7.2, 19.62], [3.17, 6.53, 19.61], [-4.48, 7.21, 19.62], [-1.93, 6.53, 19.61], [-4.48, 12.77, 19.61], [-1.94, 12.1, 19.61], [0.63, 1.66, 19.6], [-7.03, 12.1, 19.61], [-3.02, 2.6, 16.07], [1.75, 6.74, 16.07], [2.8, 5.77, 16.07], [2.48, 4.36, 16.07], [3.53, 3.39, 16.07], [-6.99, 13.09, 16.07], [-1.08, 11.06, 16.11], [-1.4, 9.65, 16.11], [-0.35, 8.68, 16.1], [-0.68, 7.27, 16.09], [0.38, 6.3, 16.08], [0.05, 4.89, 16.07], [1.11, 3.92, 16.07], [0.78, 2.51, 16.07], [1.83, 1.54, 16.07], [-8.69, 11.24, 16.07], [-4.24, 13.97, 16.08], [-4.56, 12.56, 16.1], [-3.51, 11.59, 16.11], [-3.83, 10.18, 16.11], [-2.78, 9.21, 16.11], [-3.1, 7.8, 16.1], [-2.05, 6.83, 16.1], [-2.38, 5.42, 16.09], [-1.32, 4.45, 16.08], [-1.65, 3.04, 16.07], [-0.59, 2.06, 16.07], [-0.92, 0.66, 16.06], [0.14, -0.32, 16.07], [-5.29, 14.94, 16.07], [-5.94, 12.12, 16.08], [-6.26, 10.71, 16.09], [-5.21, 9.74, 16.11], [-5.53, 8.33, 16.11], [-4.48, 7.36, 16.11], [-4.8, 5.95, 16.1], [-3.75, 4.98, 16.09], [1.02, 9.12, 16.08], [-7.63, 10.27, 16.08], [-7.96, 8.86, 16.09], [-6.9, 7.89, 16.1], [-2.13, 12.03, 16.11], [-0.2, 5.09, 19.54], [2.36, 3.11, 19.54], [-5.3, 5.1, 19.55], [-2.74, 3.09, 19.54], [-5.31, 10.66, 19.54], [-2.75, 8.65, 19.55], [-0.19, -0.46, 19.53], [-7.85, 8.66, 19.53], [-1.82, 4.42, 21.15], [0.73, 3.76, 21.15], [-1.83, 9.98, 21.15], [-4.37, 3.76, 21.15], [-6.92, 9.99, 21.15], [-4.38, 9.32, 21.15], [3.29, 4.43, 21.16], [-9.47, 9.33, 21.15], [0.26, 8.74, 0.87], [-2.29, 2.5, 0.88], [-4.86, 8.76, 0.86], [-2.3, 8.06, 0.86], [-4.86, 14.32, 0.86], [-7.41, 8.07, 0.87], [0.26, 3.2, 0.87], [-7.41, 13.63, 0.88], [-2.2, 5.96, 2.51], [0.34, 5.28, 2.51], [-2.22, 11.53, 2.48], [-4.76, 5.28, 2.48], [-7.32, 11.54, 2.52], [-4.77, 10.86, 2.5], [2.9, 5.97, 2.55], [-9.86, 10.86, 2.53], [0.25, 8.74, 4.15], [-2.29, 2.5, 4.19], [-4.86, 8.74, 4.12], [-2.31, 8.05, 4.14], [-4.86, 14.33, 4.17], [-7.41, 8.08, 4.11], [0.25, 3.19, 4.19], [-7.4, 13.64, 4.19], [-2.22, 5.95, 5.81], [0.31, 5.3, 5.86], [-2.24, 11.52, 5.74], [-4.77, 5.27, 5.78], [-7.29, 11.55, 5.84], [-4.76, 10.86, 5.77], [2.88, 5.98, 5.86], [-9.86, 10.88, 5.96], [0.22, 8.78, 7.45], [-2.33, 2.57, 7.51], [-4.87, 8.71, 7.42], [-2.38, 8.08, 7.39], [-4.77, 14.32, 7.54], [-7.37, 8.09, 7.39], [0.21, 3.16, 7.58], [2.86, 2.5, 7.53], [-2.3, 6.21, 9.05], [0.05, 6.34, 9.7], [-6.37, 7.16, 9.57], [-4.93, 5.15, 9.05], [-7.18, 11.43, 9.07], [-4.6, 10.86, 9.08], [2.47, 5.92, 9.08], [0.5, -0.22, 9.02], [2.1, 8.06, 12.8], [0.73, 7.62, 12.81], [2.83, 5.68, 12.76], [1.46, 5.23, 12.79], [3.56, 3.29, 12.72], [2.18, 2.85, 12.75], [-1.05, 10.97, 12.8], [-2.43, 10.52, 12.79], [-0.33, 8.59, 12.81], [-1.7, 8.14, 12.81], [0.4, 6.2, 12.79], [-0.97, 5.76, 12.8], [1.13, 3.82, 12.78], [-0.25, 3.38, 12.78], [1.86, 1.44, 12.73], [0.48, 1.0, 12.73], [-4.21, 13.88, 12.71], [-5.58, 13.43, 12.7], [-3.48, 11.5, 12.76], [-4.86, 11.05, 12.74], [-2.76, 9.11, 12.8], [-4.13, 8.67, 12.78], [-2.03, 6.73, 12.8], [-3.4, 6.29, 12.8], [-1.3, 4.35, 12.8], [-2.67, 3.91, 12.8], [-0.57, 1.97, 12.76], [-1.94, 1.53, 12.76], [0.16, -0.41, 12.71], [3.88, 4.7, 12.73], [-5.91, 12.02, 12.71], [-7.28, 11.58, 12.72], [-5.18, 9.64, 12.75], [-6.56, 9.2, 12.74], [-4.45, 7.26, 12.79], [-5.83, 6.82, 12.78], [-3.72, 4.88, 12.8], [-0.0, 9.99, 12.8], [-7.61, 10.17, 12.72], [-8.98, 9.73, 12.71], [-6.88, 7.79, 12.76], [-3.16, 12.9, 12.75], [-5.65, 13.19, 9.57], [-0.93, 7.79, 21.14], [1.62, 5.94, 21.15], [-6.04, 7.8, 21.15], [-3.48, 5.94, 21.14], [-6.04, 13.36, 21.15], [-3.49, 11.51, 21.14], [-0.93, 2.23, 21.15], [1.61, 0.4, 21.14], [-0.61, 6.56, 0.84], [1.94, 4.71, 0.85], [-5.72, 6.57, 0.83], [-3.16, 4.69, 0.84], [-5.73, 12.13, 0.83], [-3.18, 10.25, 0.83], [-0.61, 1.0, 0.85], [-8.28, 10.28, 0.84], [-1.35, 9.34, 2.5], [1.21, 7.46, 2.52], [-6.46, 9.37, 2.5], [-3.9, 7.45, 2.49], [-6.45, 14.91, 2.53], [-3.92, 13.04, 2.5], [-1.34, 3.77, 2.53], [1.19, 1.93, 2.53], [-0.61, 6.55, 4.17], [1.92, 4.71, 4.2], [-5.72, 6.56, 4.13], [-3.16, 4.68, 4.16], [-5.72, 12.15, 4.16], [-3.17, 10.23, 4.12], [-0.59, 0.99, 4.24], [-8.29, 10.29, 4.21], [-1.36, 9.32, 5.8], [1.2, 7.49, 5.86], [-6.43, 9.36, 5.76], [-3.92, 7.44, 5.79], [3.8, 3.77, 5.88], [-3.88, 13.07, 5.83], [-1.34, 3.77, 5.87], [1.2, 1.94, 5.91], [-0.63, 6.59, 7.51], [1.88, 4.62, 7.39], [-5.87, 6.41, 7.43], [-3.21, 4.78, 7.53], [-5.62, 12.11, 7.5], [-3.19, 10.23, 7.4], [-0.72, 1.02, 7.68], [-8.16, 10.22, 7.51], [-2.17, 10.6, 9.56], [1.48, 8.12, 9.43], [-6.34, 9.36, 9.23], [-4.15, 7.37, 9.12], [0.87, 4.18, 9.68], [-3.5, 12.9, 9.24], [-1.54, 4.1, 9.32], [1.38, 1.89, 9.29], [-1.09, 8.38, 9.41], [-6.44, 15.18, 9.07]], "top_of_the_easiest_route_A": [[0.62, 7.2, 19.62], [3.17, 6.53, 19.61], [-4.48, 7.21, 19.62], [-1.93, 6.53, 19.61], [-4.48, 12.77, 19.61], [-1.94, 12.1, 19.61], [0.63, 1.66, 19.6], [-7.03, 12.1, 19.61], [-3.02, 2.6, 16.07], [1.75, 6.74, 16.07], [2.8, 5.77, 16.07], [2.48, 4.36, 16.07], [3.53, 3.39, 16.07], [-6.99, 13.09, 16.07], [-1.08, 11.06, 16.11], [-1.4, 9.65, 16.11], [-0.35, 8.68, 16.1], [-0.68, 7.27, 16.09], [0.38, 6.3, 16.08], [0.05, 4.89, 16.07], [1.11, 3.92, 16.07], [0.78, 2.51, 16.07], [1.83, 1.54, 16.07], [-8.69, 11.24, 16.07], [-4.24, 13.97, 16.08], [-4.56, 12.56, 16.1], [-3.51, 11.59, 16.11], [-3.83, 10.18, 16.11], [-2.78, 9.21, 16.11], [-3.1, 7.8, 16.1], [-2.05, 6.83, 16.1], [-2.38, 5.42, 16.09], [-1.32, 4.45, 16.08], [-1.65, 3.04, 16.07], [-0.59, 2.06, 16.07], [-0.92, 0.66, 16.06], [0.14, -0.32, 16.07], [-5.29, 14.94, 16.07], [-5.94, 12.12, 16.08], [-6.26, 10.71, 16.09], [-5.21, 9.74, 16.11], [-5.53, 8.33, 16.11], [-4.48, 7.36, 16.11], [-4.8, 5.95, 16.1], [-3.75, 4.98, 16.09], [1.02, 9.12, 16.08], [-7.63, 10.27, 16.08], [-7.96, 8.86, 16.09], [-6.9, 7.89, 16.1], [-2.13, 12.03, 16.11], [-0.2, 5.09, 19.54], [2.36, 3.11, 19.54], [-5.3, 5.1, 19.55], [-2.74, 3.09, 19.54], [-5.31, 10.66, 19.54], [-2.75, 8.65, 19.55], [-0.19, -0.46, 19.53], [-7.85, 8.66, 19.53], [-1.82, 4.42, 21.16], [0.73, 3.76, 21.15], [-1.83, 9.98, 21.15], [-4.37, 3.76, 21.15], [-6.92, 9.99, 21.15], [-4.38, 9.33, 21.15], [3.28, 4.43, 21.15], [-9.47, 9.33, 21.15], [0.24, 8.75, 0.86], [-2.3, 2.51, 0.87], [-4.86, 8.75, 0.86], [-2.31, 8.06, 0.87], [-4.85, 14.32, 0.87], [-7.4, 8.07, 0.88], [0.25, 3.21, 0.87], [-7.4, 13.64, 0.87], [-2.23, 5.97, 2.51], [0.33, 5.3, 2.52], [-2.22, 11.52, 2.51], [-4.77, 5.28, 2.51], [-7.3, 11.54, 2.51], [-4.76, 10.86, 2.5], [2.89, 5.98, 2.5], [-9.85, 10.87, 2.51], [0.23, 8.75, 4.16], [-2.31, 2.52, 4.17], [-4.87, 8.74, 4.18], [-2.33, 8.05, 4.15], [-4.84, 14.33, 4.16], [-7.4, 8.08, 4.14], [0.24, 3.21, 4.16], [-7.39, 13.65, 4.16], [-2.24, 5.95, 5.83], [0.32, 5.28, 5.8], [-2.24, 11.51, 5.77], [-4.79, 5.26, 5.84], [-7.28, 11.59, 5.82], [-4.76, 10.87, 5.86], [2.88, 6.0, 5.83], [-9.86, 10.89, 5.8], [0.22, 8.74, 7.44], [-2.34, 2.55, 7.59], [-4.87, 8.69, 7.58], [-2.35, 8.0, 7.47], [-4.85, 14.38, 7.36], [-7.42, 8.17, 7.48], [0.23, 3.17, 7.49], [2.79, 2.54, 7.54], [-2.09, 6.12, 9.12], [0.43, 5.24, 9.04], [-6.26, 7.28, 9.55], [-5.0, 5.17, 9.02], [-7.25, 11.58, 9.04], [-4.57, 10.91, 9.03], [2.86, 5.97, 9.08], [1.63, -1.65, 9.48], [2.1, 8.06, 12.75], [0.73, 7.61, 12.76], [2.83, 5.68, 12.77], [1.46, 5.23, 12.76], [3.56, 3.29, 12.79], [2.18, 2.85, 12.78], [-1.05, 10.97, 12.79], [-2.43, 10.52, 12.79], [-0.32, 8.59, 12.77], [-1.7, 8.14, 12.77], [0.4, 6.2, 12.76], [-0.97, 5.76, 12.75], [1.13, 3.82, 12.77], [-0.24, 3.38, 12.76], [1.86, 1.44, 12.78], [0.48, 1.0, 12.78], [-4.21, 13.88, 12.8], [-5.58, 13.43, 12.78], [-3.48, 11.5, 12.8], [-4.86, 11.05, 12.79], [-2.75, 9.11, 12.79], [-4.13, 8.67, 12.78], [-2.02, 6.73, 12.76], [-3.4, 6.29, 12.76], [-1.3, 4.35, 12.75], [-2.67, 3.91, 12.75], [-0.57, 1.97, 12.76], [-1.94, 1.53, 12.76], [0.16, -0.41, 12.79], [3.88, 4.7, 12.79], [-5.91, 12.02, 12.78], [-7.28, 11.58, 12.78], [-5.18, 9.64, 12.78], [-6.55, 9.2, 12.79], [-4.45, 7.26, 12.78], [-5.82, 6.82, 12.79], [-3.72, 4.88, 12.75], [0.0, 9.99, 12.77], [-7.61, 10.17, 12.79], [-8.98, 9.73, 12.79], [-6.88, 7.79, 12.8], [-3.16, 12.9, 12.8], [-5.63, 13.43, 9.45], [-0.94, 7.8, 21.14], [1.61, 5.94, 21.14], [-6.04, 7.8, 21.14], [-3.49, 5.94, 21.14], [-6.03, 13.36, 21.14], [-3.49, 11.51, 21.14], [-0.93, 2.24, 21.14], [1.61, 0.4, 21.14], [-0.62, 6.56, 0.84], [1.93, 4.71, 0.84], [-5.72, 6.56, 0.83], [-3.17, 4.7, 0.84], [-5.72, 12.13, 0.83], [-3.18, 10.26, 0.83], [-0.61, 1.02, 0.84], [-8.27, 10.27, 0.84], [-1.36, 9.34, 2.51], [1.19, 7.48, 2.51], [-6.44, 9.36, 2.5], [-3.92, 7.47, 2.51], [-6.44, 14.92, 2.51], [-3.9, 13.04, 2.51], [-1.36, 3.79, 2.51], [1.2, 1.94, 2.52], [-0.64, 6.56, 4.17], [1.94, 4.71, 4.17], [-5.72, 6.55, 4.17], [-3.18, 4.7, 4.18], [-5.7, 12.14, 4.18], [-3.19, 10.24, 4.16], [-0.62, 1.03, 4.16], [-8.24, 10.28, 4.18], [-1.38, 9.29, 5.82], [1.2, 7.49, 5.83], [-6.44, 9.36, 5.84], [-3.94, 7.46, 5.86], [3.76, 3.79, 5.84], [-3.86, 13.08, 5.84], [-1.38, 3.77, 5.87], [1.22, 1.96, 5.83], [-0.59, 6.53, 7.47], [1.93, 4.69, 7.43], [-5.9, 6.48, 7.45], [-3.22, 4.77, 7.6], [-5.65, 12.2, 7.5], [-3.12, 10.17, 7.44], [-0.63, 1.02, 7.5], [-8.29, 10.36, 7.44], [-2.17, 10.73, 9.57], [1.09, 7.42, 9.2], [-6.3, 9.52, 9.29], [-4.0, 7.24, 9.16], [2.86, 3.79, 9.59], [-3.47, 12.82, 9.4], [-1.38, 3.94, 9.11], [1.2, 1.98, 9.24], [-1.09, 8.49, 9.42], [-5.13, 16.49, 9.54]]}, "notes_on_the_results": {"doubts": ["For the Si interstitial, in the perfect crystal: its lowest form has an atom on another element's site, and might come apart."]}, "run_times": ["r²SCAN+rVV10 stresses of the perfect crystal, for its lattice, in the DFT code (8 atoms): 113 s on 16 vCPUs (AMD EPYC).", "search for forms and paths on the learned potential PET-MAD (215 atoms): 12,616 s on 16 vCPUs (Intel Xeon).", "r²SCAN+rVV10 relaxations of forms, paths and saddles in the DFT code, 19 runs (97 to 215 atoms): 160 to 5,180 s each on 8 vCPUs (AMD EPYC, AMD EPYC 9755, Intel Xeon).", "search for forms and paths on the learned potential PET-MAD, 7 runs (97 to 215 atoms): 2 to 4,449 s each on 8 vCPUs (AMD EPYC, Intel Xeon).", "r²SCAN+rVV10 single point, with a search for lower electronic states, in the DFT code, 11 runs (214 to 215 atoms): 41 to 52 s each on one H100.", "rev-vdW-DF2 stresses of the perfect crystal, for its lattice, in the DFT code (8 atoms): 86 s on 16 vCPUs (AMD EPYC).", "rev-vdW-DF2 single point, with a search for lower electronic states, in the DFT code, 3 runs (215 atoms): 23 to 31 s each on one H100.", "RPBE+D4 stresses of the perfect crystal, for its lattice, in the DFT code (8 atoms): 76 s on 16 vCPUs (AMD EPYC).", "RPBE+D4 single point, with a search for lower electronic states, in the DFT code, 3 runs (215 atoms): 22 to 29 s each on one H100.", "rev-vdW-DF2 single point, with a search for lower electronic states, in the DFT code (214 atoms): 29 s on one H200.", "RPBE+D4 single point, with a search for lower electronic states, in the DFT code (214 atoms): 21 s on one H200.", "r²SCAN+rVV10 single point, with a search for lower electronic states, in the DFT code, 6 runs (96 to 97 atoms): 505 to 1,224 s each on 8 vCPUs (AMD EPYC, Intel Xeon).", "rev-vdW-DF2 single point, with a search for lower electronic states, in the DFT code, 3 runs (96 to 97 atoms): 315 to 443 s each on 8 vCPUs (AMD EPYC).", "RPBE+D4 single point, with a search for lower electronic states, in the DFT code, 3 runs (96 to 97 atoms): 270 to 360 s each on 8 vCPUs (AMD EPYC)."]}